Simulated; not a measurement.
{"material": "C2/m Ga₄GeO₈(001) on R-3m CuFeO₂(01-12)", "family": "junctions of semiconductors and insulators", "design": {"substrate": "CuFeO2", "film": "Ga4GeO8", "fit": 1}, "method": "One abrupt interface between two stoichiometric slabs in vacuum, at 0 K, with the film strained to the substrate. Indices are on the axes of each space group's standard setting. Each crystal was relaxed beforehand in r²SCAN+rVV10 in VASP. The learned potential PET-MAD ranked its faces and endings, and with D3 chose the arrangement, and but for magnetic metals and some other magnets set the film's thinning and inner displacements and each slab's far face, which DFT holds as they are. r²SCAN+rVV10 in our DFT code (PAW, 480 eV, dipole correction) relaxed up to 6 Å on each side of the interface, and the same atoms of each slab alone, for up to three pairs of endings. The values are those of the pair with the highest work of separation less the cost of its two cuts, which is the potential's less what the bare slabs gain in DFT. Band edges are those of the unstrained bulk crystals in HSE06, plus any spin–orbit shift from r²SCAN in VASP, lined up by the atoms' potentials in each slab's middle, and followed to the interface along any field there.", "check_against_measurements": {"summary": "The valence offsets were compared with published measurements on 103 pairs, whatever face was measured, and the conduction offsets on 40, many of them derived from measured gaps. They were 0.91 and 0.93 eV off (root mean square). Half of the valence offsets were within 0.38 eV, but 19 missed by over 1 eV, and the worst by 3.9 eV. Sorted afterwards, those with a face that is said to be made neutral by a partly filled plane, or with a warning of a field, did no better than predicting no change, and those with a gap of over 6 eV were about 1.2 eV off. The work and the dipole are unchecked. About a fifth of the library was added after this comparison: most of its magnets, ordered alloys and semimetals, every crystal of over 24 atoms, and those with Pr, Nd or a noble gas.", "properties": {"valence offset": {"bar": "missed, with a mean error in a change of 0.92 eV, against a bar of 0.35 and 1.76 for predicting no change", "least_change_taken_as_resolved": "0.95 eV"}, "conduction offset": {"bar": "missed, with a mean error in a change of 0.70 eV, against a bar of 0.35 and 1.42 for predicting no change", "least_change_taken_as_resolved": "0.95 eV"}}}, "known_limit": "Our DFT code often warns that a k-mesh, which is shifted off Γ, lacks the crystal's symmetry. For 107 bulk crystals with that warning, the HSE06 gaps were within 0.1 eV of VASP's. Its effect on the slabs is untested.", "warnings": ["HSE06 can miss a magnet's gap by over 1 eV. It makes those of iron(III)'s and chromium(III)'s oxides too wide, and those of manganese(II)'s compounds too narrow.", "Nothing tests how far the two crystals would react in time, or whether this interface could be grown. Other faces, endings or oxygen contents can give very different values."], "substrate": {"formula": "CuFeO2", "space_group": "R-3m", "lattice_lengths_A": [3.002, 3.002, 17.233], "face": "(01-12)", "cells_in_the_ending": 1, "outer_planes_before_relaxing": "O₂, Cu₂Fe₂ at 0.5 Å, O₂ at 1.1 Å, O₂ at 2.5 Å", "on_the_relaxed_bare_face": "each element's outermost atom lies at a depth of 0.0 Å for O, 0.5 Å for Fe and 0.6 Å for Cu", "hse06_gap_eV": 1.72, "r2scan_rvv10_gap_without_spin_orbit_coupling_eV": 0.54, "spin_orbit_coupling_included": false, "bare_ionisation_energy_eV": 5.77, "bare_electron_affinity_eV": 4.05}, "film": {"formula": "Ga4GeO8", "space_group": "C2/m", "lattice_lengths_A": [12.183, 3.007, 9.402], "face": "(001)", "cells_in_the_ending": 1, "outer_planes_before_relaxing": "O, Ga at 0.8 Å, GaO at 1.3 Å, O at 1.9 Å", "on_the_relaxed_bare_face": "each element's outermost atom lies at a depth of 0.0 Å for O, 0.9 Å for Ga and 3.5 Å for Ge", "note": "The lattice lengths are the unstrained crystal's, and the bare levels the strained film's.", "hse06_gap_eV": 4.25, "r2scan_rvv10_gap_without_spin_orbit_coupling_eV": 3.02, "spin_orbit_coupling_included": true, "bare_ionisation_energy_eV": 9.23, "bare_electron_affinity_eV": 4.98}, "fit": "2 cells of Ga₄GeO₈(001) on 1 of CuFeO₂(01-12), with [010] along [2-1-10], in 36.0 Å² and 150 atoms; the film is strained by −0.2% and −1.5% in the plane and +0.8% along its normal", "values": {"valence_offset_eV": -2.38, "conduction_offset_eV": 0.15, "work_of_separation_J_per_m2": 1.71, "shortest_distance_across_A": 1.92, "interface_dipole_eV": 1.08, "alignment": "straddling (type I), with the lower conduction edge in CuFeO₂ and the higher valence edge in CuFeO₂"}, "standard_errors": {}, "definitions": {"valence_offset_eV": "The film's valence edge less the substrate's.", "conduction_offset_eV": "The film's conduction edge less the substrate's.", "work_of_separation_J_per_m2": "The energy to part the interface into two relaxed slabs, with the film still strained.", "shortest_distance_across_A": "The shortest distance between an atom of the substrate and one of the film.", "interface_dipole_eV": "How far joining raises the film's levels against the substrate's, from where a common vacuum level puts them."}, "search": ["the learned potential PET-MAD, with D3's dispersion, relaxed 32 placings, and has a work of separation of 1.86 J/m² for this one", "CuFeO₂ ends, before relaxing and in one cell of its face, in O₂, Cu₂Fe₂ at 0.5 Å, O₂ at 1.1 Å, O₂ at 2.5 Å", "Ga₄GeO₈ ends, before relaxing and in one cell of its face, in O, Ga at 0.8 Å, GaO at 1.3 Å, O at 1.9 Å", "the potential has no spin, and was given Ga in place of Fe"], "other_endings": [], "bonding": "shortest distance across 1.92 Å (O–Fe, the film's atom first); contacts within 1.17 times their covalent radii and 0.7 Å of both atoms' shortest: O–Fe 5.6 per nm² at 1.92 Å, Ga–O 5.6 per nm² at 1.99 Å", "magnetism": ["bulk CuFeO₂ is antiferromagnetic, with 4.1 µB on Fe, which came lowest from 4 collinear starts in VASP's r²SCAN before it was relaxed, though another nearly ties with it; longer and non-collinear orders weren't tried, and the real crystal's may differ", "in our DFT code's spheres, which differ from VASP's, its magnetic atoms nearest the interface have 3.8 µB on Fe, against 3.7 µB on Fe at the bare face; inside the slab they have 3.9 µB on Fe", "CuFeO₂'s cells are counted as magnetic ones, and its slab's moments needn't cancel", "CuFeO₂'s edges leave out spin–orbit coupling", "with spins started as in the bulk, the joined cell has 0.0 µB, and its parts 0.0"], "moments_of_the_structures_atoms_bohr_magnetons": [-0.3, 0.3, -0.01, 3.73, 0.01, -3.73, -0.28, 0.28, -0.33, 0.33, 0.01, 3.88, -0.01, -3.88, -0.3, 0.3, -0.3, 0.3, 0.0, 3.86, -0.0, -3.86, -0.29, 0.29, -0.29, 0.29, -0.0, 3.9, 0.0, -3.9, -0.3, 0.3, -0.3, 0.3, 0.0, 3.9, -0.0, -3.9, -0.3, 0.3, -0.3, 0.3, 0.0, 3.9, -0.0, -3.9, -0.29, 0.29, -0.3, 0.3, -0.0, 3.88, 0.0, -3.88, -0.29, 0.29, -0.3, 0.3, 0.01, 3.87, -0.01, -3.87, -0.28, 0.28, -0.32, 0.32, 0.03, 3.82, -0.03, -3.82, -0.17, 0.17, -0.0, 0.0, 0.0, 0.0, -0.0, 0.0, 0.0, -0.0, 0.0, -0.0, 0.0, -0.0, -0.0, 0.0, -0.0, -0.0, 0.0, -0.0, -0.0, 0.0, 0.0, -0.0, 0.0, 0.0, -0.0, 0.0, -0.0, 0.0, -0.0, -0.0, 0.0, -0.0, -0.0, 0.01, -0.01, 0.0, -0.0, -0.0, 0.12, -0.0, 0.0, 0.0, -0.0, 0.0, 0.0, -0.0, 0.0, 0.0, 0.0, 0.0, -0.0, 0.0, 0.0, 0.0, 0.0, 0.0, -0.0, -0.0, -0.0, -0.0, 0.0, -0.0, -0.0, 0.0, -0.0, 0.0, -0.0, 0.0, 0.0, -0.0, 0.0, 0.0, -0.01, 0.01, -0.0, 0.0, 0.0, -0.12], "structure": {"cell_A": [[3.002, 0.0, 0.0], [0.0, 12.0, 0.0], [0.0, 0.0, 57.6]], "symbols": "O O Cu Fe Cu Fe O O O O Cu Fe Cu Fe O O O O Cu Fe Cu Fe O O O O Cu Fe Cu Fe O O O O Cu Fe Cu Fe O O O O Cu Fe Cu Fe O O O O Cu Fe Cu Fe O O O O Cu Fe Cu Fe O O O O Cu Fe Cu Fe O O O Ga O Ga O O Ge O O Ga O Ga O O Ga O Ga O O Ge O O Ga O Ga O O Ga O Ga O O Ge O O Ga O Ga O O Ga O Ga O O Ge O O Ga O Ga O O Ga O Ga O O Ge O O Ga O Ga O O Ga O Ga O O Ge O O Ga O Ga O", "substrate_atoms": 72, "positions_from_the_learned_potential_A": [[1.5, 4.73, 6.6], [1.5, 10.73, 6.6], [1.5, 8.95, 7.16], [3.0, 11.74, 7.17], [1.5, 2.95, 7.16], [3.0, 5.74, 7.17], [1.5, 7.11, 7.53], [1.5, 1.11, 7.53], [0.0, 5.5, 9.08], [0.0, 11.5, 9.08], [0.0, 9.72, 9.57], [1.5, 0.74, 9.5], [0.0, 3.72, 9.57], [1.5, 6.73, 9.5], [0.0, 7.93, 10.03], [0.0, 1.93, 10.03], [1.5, 6.24, 11.42], [1.5, 0.24, 11.42], [1.5, 10.49, 11.95], [3.0, 1.5, 11.95], [1.5, 4.49, 11.95], [3.0, 7.49, 11.95], [1.5, 8.75, 12.48], [1.5, 2.75, 12.48], [3.0, 6.99, 13.91], [3.0, 0.99, 13.91], [3.0, 11.25, 14.44], [1.5, 2.25, 14.44], [3.0, 5.25, 14.44], [1.5, 8.25, 14.44], [3.0, 9.5, 14.97], [3.0, 3.5, 14.97], [1.5, 7.74, 16.4], [1.5, 1.74, 16.4], [1.5, 12.0, 16.93], [3.0, 3.0, 16.93], [1.5, 6.0, 16.93], [3.0, 9.0, 16.93], [1.5, 10.25, 17.45], [1.5, 4.25, 17.45], [3.0, 8.49, 18.89], [3.0, 2.49, 18.89], [3.0, 0.75, 19.42], [1.5, 3.75, 19.42], [3.0, 6.75, 19.42], [1.5, 9.75, 19.42], [3.0, 11.0, 19.94], [3.0, 5.0, 19.94], [1.5, 9.24, 21.38], [1.5, 3.24, 21.38], [1.5, 1.5, 21.9], [3.0, 4.5, 21.9], [1.5, 7.5, 21.9], [3.0, 10.5, 21.9], [1.49, 11.71, 22.4], [1.51, 5.71, 22.4], [2.98, 10.03, 23.8], [0.02, 4.03, 23.8], [3.0, 2.26, 24.37], [1.52, 5.26, 24.33], [0.01, 8.26, 24.37], [1.48, 11.26, 24.33], [2.97, 0.46, 24.86], [0.03, 6.46, 24.86], [1.45, 10.74, 26.19], [1.55, 4.74, 26.2], [1.5, 2.92, 26.61], [0.03, 5.93, 26.79], [1.51, 8.92, 26.61], [2.97, 11.93, 26.79], [1.44, 1.21, 27.35], [1.56, 7.21, 27.35], [0.75, 4.66, 51.0], [0.75, 3.2, 49.96], [0.75, 1.31, 50.29], [2.25, 0.19, 50.07], [2.25, 3.34, 48.9], [0.75, 5.58, 48.21], [2.25, 4.56, 47.47], [0.75, 3.51, 46.88], [2.25, 5.31, 45.77], [0.75, 2.65, 45.29], [2.25, 1.65, 45.11], [0.75, 5.77, 44.66], [0.75, 3.87, 43.87], [0.75, 11.99, 43.31], [2.25, 4.09, 42.52], [2.25, 2.21, 42.07], [0.75, 1.21, 41.89], [0.75, 4.55, 41.4], [0.75, 0.39, 40.23], [0.75, 5.26, 39.72], [2.25, 4.13, 39.2], [2.25, 11.98, 38.03], [2.26, 3.32, 37.54], [0.75, 2.32, 37.36], [0.75, 0.44, 36.91], [2.25, 4.54, 36.12], [2.25, 0.66, 35.56], [0.75, 4.76, 34.77], [0.75, 2.88, 34.32], [2.25, 1.87, 34.14], [2.26, 5.15, 33.61], [2.22, 1.02, 32.52], [2.29, 5.94, 31.97], [0.79, 4.84, 31.33], [0.68, 0.93, 30.39], [0.7, 3.99, 29.68], [2.2, 2.99, 29.36], [2.14, 1.07, 29.27], [0.32, 5.38, 28.58], [2.25, 10.66, 51.0], [2.25, 9.2, 49.96], [2.25, 7.31, 50.29], [0.75, 6.19, 50.07], [0.75, 9.34, 48.9], [2.25, 11.58, 48.21], [0.75, 10.56, 47.47], [2.25, 9.51, 46.88], [0.75, 11.31, 45.77], [2.26, 8.65, 45.29], [0.75, 7.65, 45.11], [2.25, 11.77, 44.66], [2.25, 9.87, 43.87], [2.25, 5.99, 43.31], [0.75, 10.09, 42.52], [0.75, 8.21, 42.07], [2.25, 7.21, 41.89], [2.25, 10.55, 41.4], [2.25, 6.39, 40.23], [2.25, 11.26, 39.72], [0.75, 10.13, 39.2], [0.75, 5.98, 38.03], [0.75, 9.32, 37.54], [2.25, 8.32, 37.36], [2.25, 6.44, 36.91], [0.75, 10.54, 36.12], [0.75, 6.66, 35.56], [2.25, 10.76, 34.77], [2.25, 8.88, 34.32], [0.75, 7.87, 34.14], [0.74, 11.16, 33.61], [0.78, 7.02, 32.52], [0.72, 11.94, 31.97], [2.22, 10.84, 31.33], [2.32, 6.93, 30.39], [2.3, 9.99, 29.68], [0.8, 8.99, 29.36], [0.87, 7.07, 29.27], [2.68, 11.38, 28.58]], "relaxed_positions_A": [[1.5, 4.73, 6.6], [1.5, 10.73, 6.6], [1.5, 8.95, 7.16], [3.0, 11.74, 7.17], [1.5, 2.95, 7.16], [3.0, 5.74, 7.17], [1.5, 7.11, 7.53], [1.5, 1.11, 7.53], [0.0, 5.5, 9.08], [0.0, 11.5, 9.08], [0.0, 9.72, 9.57], [1.5, 0.74, 9.5], [0.0, 3.72, 9.57], [1.5, 6.73, 9.5], [0.0, 7.93, 10.03], [0.0, 1.93, 10.03], [1.5, 6.24, 11.42], [1.5, 0.24, 11.42], [1.5, 10.49, 11.95], [3.0, 1.5, 11.95], [1.5, 4.49, 11.95], [3.0, 7.49, 11.95], [1.5, 8.75, 12.48], [1.5, 2.75, 12.48], [3.0, 6.99, 13.91], [3.0, 0.99, 13.91], [3.0, 11.25, 14.44], [1.5, 2.25, 14.44], [3.0, 5.25, 14.44], [1.5, 8.25, 14.44], [3.0, 9.5, 14.97], [3.0, 3.5, 14.97], [1.5, 7.74, 16.4], [1.5, 1.74, 16.4], [1.5, 12.0, 16.93], [3.0, 3.0, 16.93], [1.5, 6.0, 16.93], [3.0, 9.0, 16.93], [1.5, 10.25, 17.45], [1.5, 4.25, 17.45], [3.0, 8.49, 18.89], [3.0, 2.49, 18.89], [3.0, 0.75, 19.42], [1.5, 3.75, 19.42], [3.0, 6.75, 19.42], [1.5, 9.75, 19.42], [3.0, 11.0, 19.94], [3.0, 5.0, 19.94], [1.5, 9.24, 21.38], [1.5, 3.24, 21.38], [1.5, 1.5, 21.9], [3.0, 4.5, 21.9], [1.5, 7.5, 21.9], [3.0, 10.5, 21.9], [1.49, 11.76, 22.41], [1.51, 5.76, 22.41], [2.98, 9.99, 23.84], [0.02, 3.99, 23.84], [2.99, 2.26, 24.41], [1.52, 5.27, 24.35], [0.01, 8.26, 24.41], [1.48, 11.27, 24.35], [2.97, 0.51, 24.93], [0.03, 6.51, 24.93], [1.45, 10.68, 26.26], [1.55, 4.68, 26.26], [1.48, 2.91, 26.68], [0.0, 5.9, 26.85], [1.52, 8.91, 26.68], [3.0, 11.9, 26.85], [1.41, 1.25, 27.49], [1.6, 7.25, 27.49], [0.75, 4.69, 51.06], [0.75, 3.22, 50.02], [0.75, 1.33, 50.34], [2.25, 0.21, 50.12], [2.25, 3.37, 48.96], [0.75, 5.61, 48.26], [2.25, 4.59, 47.52], [0.75, 3.54, 46.93], [2.25, 5.34, 45.83], [0.75, 2.68, 45.34], [2.25, 1.67, 45.16], [0.75, 5.8, 44.71], [0.75, 3.89, 43.92], [0.75, 12.02, 43.36], [2.25, 4.11, 42.57], [2.25, 2.23, 42.12], [0.75, 1.23, 41.94], [0.75, 4.57, 41.46], [0.75, 0.42, 40.29], [0.75, 5.29, 39.77], [2.25, 4.16, 39.25], [2.25, 12.01, 38.08], [2.25, 3.35, 37.6], [0.75, 2.34, 37.41], [0.75, 0.46, 36.97], [2.25, 4.56, 36.18], [2.25, 0.69, 35.61], [0.75, 4.78, 34.82], [0.75, 2.9, 34.38], [2.25, 1.9, 34.19], [2.26, 5.18, 33.69], [2.23, 1.04, 32.58], [2.29, 5.95, 32.03], [0.79, 4.85, 31.43], [0.69, 0.91, 30.45], [0.73, 3.98, 29.78], [2.23, 2.98, 29.5], [2.15, 1.08, 29.33], [0.38, 5.36, 28.66], [2.25, 10.69, 51.06], [2.25, 9.22, 50.02], [2.25, 7.33, 50.34], [0.75, 6.21, 50.12], [0.75, 9.37, 48.96], [2.25, 11.61, 48.26], [0.75, 10.59, 47.52], [2.25, 9.54, 46.93], [0.75, 11.34, 45.83], [2.25, 8.68, 45.34], [0.75, 7.67, 45.16], [2.25, 11.8, 44.71], [2.25, 9.89, 43.92], [2.25, 6.02, 43.36], [0.75, 10.11, 42.57], [0.75, 8.23, 42.12], [2.25, 7.23, 41.94], [2.25, 10.57, 41.46], [2.25, 6.42, 40.29], [2.25, 11.29, 39.77], [0.75, 10.16, 39.25], [0.75, 6.01, 38.08], [0.75, 9.35, 37.6], [2.25, 8.34, 37.41], [2.25, 6.46, 36.97], [0.75, 10.56, 36.18], [0.75, 6.69, 35.61], [2.25, 10.78, 34.82], [2.25, 8.9, 34.38], [0.75, 7.9, 34.19], [0.74, 11.18, 33.69], [0.78, 7.04, 32.58], [0.72, 11.95, 32.03], [2.21, 10.85, 31.43], [2.31, 6.91, 30.45], [2.27, 9.98, 29.78], [0.78, 8.98, 29.5], [0.86, 7.08, 29.33], [2.63, 11.36, 28.66]], "largest_force_eV_per_A": 0.037}, "run_times": ["structure search with the learned potential PET-MAD and D3 (150 atoms): 373 s on 16 vCPUs (AMD EPYC).", "r²SCAN+rVV10 potentials and edges of a bulk crystal in our DFT code, 2 runs (8 to 13 atoms): 10 s each on 16 vCPUs (Intel Xeon).", "HSE06 band edges of a bulk crystal in our DFT code, 2 runs (8 to 13 atoms): 13 to 15 s each on 16 vCPUs (AMD EPYC, Intel Xeon).", "r²SCAN+rVV10 relaxation of a slab in our DFT code, 3 runs (72 to 150 atoms): 68 to 2,260 s each on 16 vCPUs (AMD EPYC).", "r²SCAN+rVV10 single point of a slab in our DFT code (150 atoms): 338 s on 60 vCPUs (Intel Xeon).", "r²SCAN+rVV10 single point of a slab in our DFT code, 2 runs (72 to 78 atoms): 56 to 139 s each on 16 vCPUs (AMD EPYC)."]}